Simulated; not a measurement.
{"reaction": "Ir(MeCp)(cod) + H → Ir(cyclo[C(CH2)CHCHCHCH])(cod) + H2", "what": "Abstraction in the gas: H takes H from C.", "abbreviations": {"MeCp": "methylcyclopentadienyl, C6H7", "cod": "1,5-cyclooctadiene, C8H12"}, "about": "One reaction of two uncharged molecules in the gas. The first is a precursor for atomic layer or chemical vapour deposition, a fragment of one or the product of its earlier exchanges, and the other a co-reactant, etchant, by-product or radical that it may meet. Such reactions run where doses overlap, and are only analogues of those on a surface. The reaction was listed by rule, so the same pair may react faster in another way, and its molecules may never have been made. Each is taken as a monomer, though some, such as BH3 and many of Al's, dimerise. Formulas show which atoms are joined, and no multiple bonds.", "method": {"program": "PySCF 2.15.1, in Gaussian basis sets with density fitting. Elements beyond Kr have scalar-relativistic core potentials, and lighter ones no relativity.", "search": "The learned potential OrbMol-v2 searched each molecule's shapes, conformers and spins. It sought the path from random guesses with the bonds half made, and by drawing the free molecules together, and followed each saddle down on both sides. Isomers of one complex are taken to interconvert freely.", "structures": "The lowest few forms of each molecule and the lowest path's saddles were relaxed in ωB97X-D3(BJ), in def2-TZVP with def2-SVP on C and H. So were that path's intermediates, and the reactants' complex and the deepest one where the potential binds them by over 34 kJ/mol, in one whole spin. That functional also gave the harmonic vibrations (by finite differences), the dipoles, the Mayer bond orders and the Hirshfeld charges, whose free atoms are spherical, spin-restricted Hartree–Fock ones.", "energies": "Single points on those structures in def2-TZVPD, with no counterpoise correction. ωB97M-V is the main method, and each molecule has the spin that is lowest in it. Open shells are unrestricted, and so is a singlet saddle, pair's complex or molecule with a partly filled d shell, where ωB97X-D3(BJ) finds that lower. Those states were tested for stability only in that functional, from which the others start. The d⁰ molecules of Cr, Ru and Os were tested too, unless a doubt says otherwise, but are taken as open shells only where all four functionals prefer that by 8 kJ/mol or more, since exact exchange favours it. Other singlet molecules are restricted and untested. r²SCAN has no exact exchange, and usually puts barriers too low. Spin–orbit coupling is left out, but for the levels of free O, OH and halogen atoms, which are from separate first-order PBE0 runs in our DFT code.", "thermal_terms": "Ideal gases at 1 bar, of rigid rotors with unscaled harmonic vibrations, each in one conformer. The entropy of modes under about 100 cm⁻¹ is damped by Grimme's formula. All the methods share these terms.", "rates": "Transition-state theory from the free reactants over each saddle, with Eckart's tunnelling. That is in series with their meeting, as hard spheres 5 Å across, and with the products' parting, by detailed balance with such a meeting (or for a single product, with its falling apart at kT/h). They're forward rates, in the limit of high pressure, with any complex in a steady state. An error of 10 kJ/mol changes one eightfold at 300 °C. The shared entropies' error can be tenfold too, and isn't in the spread."}, "known_errors": ["Against measurements on small molecules, ωB97M-V missed three of our five marks. Its reaction enthalpies are off by 7 kJ/mol on average (8%) in 27 cases with no transition metal, which passed, and by 20 (24%) in 14 with one, which missed. Its 16 rates of abstraction are off threefold on average, which passed. Its 12 other rates are off twentyfold, and their changes between like cases by 106%, which missed. The worst are its only two of transition metals: Ti(NMe2)4 with NH3 is ten million times too slow, for no known reason, and Fe(CO)4 with H2, which changes spin, 20,000 times too fast. Its 20 activation energies are off by 7 kJ/mol (42%), which missed. In that order CCSD(T), which lacks that Ti case, is off by 6%, 16%, elevenfold, eightfold and 21%. Four more cases have no calculated rate. Nearly all the rates are of silanes and germanes, and none is of Mo, W, Ru, Rh or Ir, nor of an exchange between centres, a silylation, an addition to an oxo or a transfer of O.", "In 47 random cases with a rate, most of them small, a separate search from other random starts gave one over ten times higher in 1 (2%), by 300,000 times, and over ten times lower in 2.", "DFT refines only the potential's lowest saddle for a stage, unless that fails. "], "molecules": {"Ir(MeCp)(cod)": {"spin": "singlet", "reacting_bonds": ["C–H 1.10 Å, order 0.96"], "charges_e": ["Ir +0.19", "C -0.11"], "dipole_D": 1.23, "symmetry_number": 1}, "H": {"spin": "doublet", "dipole_D": 0.0, "symmetry_number": 1}, "Ir(cyclo[C(CH2)CHCHCHCH])(cod)": {"spin": "doublet", "charges_e": ["Ir +0.20"], "dipole_D": 0.55, "symmetry_number": 1}, "H2": {"spin": "singlet", "reacting_bonds": ["H–H 0.76 Å, order 1.00"], "dipole_D": 0.0, "symmetry_number": 2}}, "reaction_enthalpy_at_298_K_kJ_mol": {"ωB97M-V": -44.4, "PW6B95-D3(BJ)": -55.3, "PBE0-D3(BJ)": -46.5, "r²SCAN-D4": -69.6, "range": "25.2 kJ/mol, 47% of their mean size", "signs": "agree"}, "of_which_zero_point_kJ_mol": -9.8, "reaction_entropy_at_298_K_J_mol_K": 16.3, "ωB97M-V_reaction_free_energy_at_1_bar_kJ_mol": {"100 °C": -50.5, "200 °C": -52.4, "300 °C": -54.4, "400 °C": -56.4}, "paths": [{"whole_spin": "doublet", "tries": 224, "path": "The lowest found. A lower one may exist.", "stages": [{"saddle_between": "the reactants' complex and the products' complex, by descents on the potential, whose saddle is like this one", "imaginary_mode_cm-1": "1488i", "enthalpy_over_the_free_reactants_at_298_K_kJ_mol": {"ωB97M-V": 30.5, "PW6B95-D3(BJ)": 17.7, "PBE0-D3(BJ)": 14.4, "r²SCAN-D4": -3.8, "range": "34.3 kJ/mol, 207% of their mean size", "signs": "differ"}, "of_which_zero_point_kJ_mol": -6.6, "entropy_at_298_K_J_mol_K": -98.3, "parting": ["C–H 1.31 Å, order 0.54"], "forming": ["H–H 0.98 Å, order 0.45"], "charge_on_the_first_reactants_atoms_e": 0.02, "spin_on_them": 0.56, "structure_Å": "Ir 0.00 0.00 0.00; C 3.08 -0.04 1.41; H 3.35 -0.27 0.15; H 3.40 -0.97 1.89; H 3.76 0.79 1.63; C 1.65 0.28 1.58; C 0.61 -0.62 2.02; H 0.77 -1.66 2.30; C -0.62 0.11 2.15; H -1.57 -0.28 2.53; C -0.37 1.43 1.69; H -1.10 2.25 1.64; C 1.02 1.54 1.35; H 1.52 2.43 0.98; C 0.01 1.07 -1.80; H 0.25 2.13 -1.64; C -1.33 0.67 -1.48; H -1.99 1.46 -1.10; C -2.06 -0.44 -2.25; H -3.13 -0.18 -2.33; H -1.69 -0.48 -3.28; C -1.90 -1.79 -1.55; H -1.96 -2.63 -2.27; H -2.74 -1.93 -0.84; C -0.61 -1.86 -0.74; H -0.63 -2.62 0.05; C 0.68 -1.52 -1.28; H 1.53 -2.04 -0.82; C 0.89 -1.11 -2.73; H 1.86 -1.50 -3.08; H 0.13 -1.59 -3.37; C 0.86 0.42 -2.89; H 0.51 0.72 -3.89; H 1.88 0.81 -2.78; H 3.58 -0.43 -0.79"}], "lowest_complexes_found": [{"what": "the reactants' complex", "enthalpy_over_the_free_reactants_at_298_K_kJ_mol": {"ωB97M-V": 0.9, "PW6B95-D3(BJ)": -0.9, "PBE0-D3(BJ)": -0.8, "r²SCAN-D4": -1.2, "range": "2.1 kJ/mol, of values near zero", "signs": "too near zero to tell"}, "entropy_at_298_K_J_mol_K": -62.5, "parting": ["C–H 1.10 Å, order 0.96"], "forming": ["H–H 7.73 Å, order 0.00"], "charge_on_the_first_reactants_atoms_e": -0.02, "spin_on_them": 0.03}]}], "rates": {"°C": [100, 200, 300, 400], "log10_rate_constant_cm3_per_molecule_and_s": {"ωB97M-V": [-15.2, -14.4, -13.8, -13.4], "PW6B95-D3(BJ)": [-13.5, -13.0, -12.7, -12.4], "PBE0-D3(BJ)": [-13.0, -12.6, -12.4, -12.1], "r²SCAN-D4": [-11.2, -11.1, -11.1, -11.0], "range": [4.0, 3.3, 2.7, 2.4]}, "ωB97M-V_log10_chance_per_collision": [-6.5, -5.8, -5.2, -4.8], "ωB97M-V_limited_at_300_°C_by": "a saddle", "ωB97M-V_tunnelling_factor_at_the_highest_saddle": [4.7, 2.5, 1.9, 1.6]}, "run_times": ["search over shapes, conformers and spins, with the learned potential OrbMol-v2, 2 runs (33 to 34 atoms): 148 to 167 s each on 16 vCPUs (Intel Xeon).", "ωB97X-D3(BJ) relaxations and vibrations, and single points in four functionals, in PySCF, 2 runs (33 to 34 atoms): 7,459 to 7,775 s each on 16 vCPUs (Intel Xeon).", "ωB97X-D3(BJ) relaxations and vibrations, and single points in four functionals, in PySCF, 2 runs (1 to 2 atoms): 3 to 8 s each on 4 vCPUs (AMD EPYC).", "search over shapes, conformers and spins, with the learned potential OrbMol-v2 (2 atoms): 12 s on 4 vCPUs (Intel Xeon).", "search for a reaction's path, with the learned potential OrbMol-v2, 2 runs (35 atoms): 1,550 to 1,650 s each on 16 vCPUs (AMD EPYC).", "ωB97X-D3(BJ) saddle search and vibrations, and single points in four functionals, in PySCF (35 atoms): 5,476 s on 16 vCPUs (AMD EPYC).", "ωB97X-D3(BJ) relaxation of a complex, its vibrations, and single points in four functionals, in PySCF (35 atoms): 7,540 s on 16 vCPUs (AMD EPYC)."]}